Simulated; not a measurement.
{"material": "F-43m CdSe(110) on I-42d CuGaTe₂(110)", "family": "junctions of semiconductors and insulators", "design": {"substrate": "CuGaTe2", "film": "CdSe F-43m", "fit": 1}, "method": "One abrupt interface between two stoichiometric slabs in vacuum, at 0 K, with the film strained to the substrate. Indices are on the axes of each space group's standard setting. Each crystal was relaxed beforehand in r²SCAN+rVV10 in VASP. The learned potential PET-MAD ranked its faces and endings, and with D3 chose the arrangement, and but for magnetic metals and some other magnets set the film's thinning and inner displacements and each slab's far face, which DFT holds as they are. r²SCAN+rVV10 in our DFT code (PAW, 480 eV, dipole correction) relaxed up to 6 Å on each side of the interface, and the same atoms of each slab alone, for up to three pairs of endings. The values are those of the pair with the highest work of separation less the cost of its two cuts, which is the potential's less what the bare slabs gain in DFT. Band edges are those of the unstrained bulk crystals in HSE06, plus any spin–orbit shift from r²SCAN in VASP, lined up by the atoms' potentials in each slab's middle, and followed to the interface along any field there.", "check_against_measurements": {"summary": "The valence offsets were compared with published measurements on 103 pairs, whatever face was measured, and the conduction offsets on 40, many of them derived from measured gaps. They were 0.91 and 0.93 eV off (root mean square). Half of the valence offsets were within 0.38 eV, but 19 missed by over 1 eV, and the worst by 3.9 eV. Sorted afterwards, those with a face that is said to be made neutral by a partly filled plane, or with a warning of a field, did no better than predicting no change, and those with a gap of over 6 eV were about 1.2 eV off. The work and the dipole are unchecked. About a fifth of the library was added after this comparison: most of its magnets, ordered alloys and semimetals, every crystal of over 24 atoms, and those with Pr, Nd or a noble gas.", "properties": {"valence offset": {"bar": "missed, with a mean error in a change of 0.92 eV, against a bar of 0.35 and 1.76 for predicting no change", "least_change_taken_as_resolved": "0.95 eV"}, "conduction offset": {"bar": "missed, with a mean error in a change of 0.70 eV, against a bar of 0.35 and 1.42 for predicting no change", "least_change_taken_as_resolved": "0.95 eV"}}}, "known_limit": "Our DFT code often warns that a k-mesh, which is shifted off Γ, lacks the crystal's symmetry. For 107 bulk crystals with that warning, the HSE06 gaps were within 0.1 eV of VASP's. Its effect on the slabs is untested.", "warnings": ["Nothing tests how far the two crystals would react in time, or whether this interface could be grown. Other faces, endings or oxygen contents can give very different values."], "caution": "Some of these results are doubtful; see the notes after them.", "substrate": {"formula": "CuGaTe2", "space_group": "I-42d", "lattice_lengths_A": [6.003, 6.003, 11.971], "face": "(110)", "cells_in_the_ending": 1, "outer_planes_before_relaxing": "CuGaTe₂, CuGaTe₂ at 2.2 Å", "on_the_relaxed_bare_face": "each element's outermost atom lies at a depth of 0.0 Å for Te, 0.9 Å for Ga and 0.9 Å for Cu", "hse06_gap_eV": 1.2, "r2scan_rvv10_gap_without_spin_orbit_coupling_eV": 0.78, "spin_orbit_coupling_included": true, "bare_ionisation_energy_eV": 4.98, "bare_electron_affinity_eV": 3.78}, "film": {"formula": "CdSe", "space_group": "F-43m", "lattice_lengths_A": [6.111, 6.111, 6.111], "face": "(110)", "cells_in_the_ending": 1, "outer_planes_before_relaxing": "CdSe, CdSe at 2.2 Å", "on_the_relaxed_bare_face": "each element's outermost atom lies at a depth of 0.0 Å for Se and 0.8 Å for Cd", "note": "The lattice lengths are the unstrained crystal's, and the bare levels the strained film's.", "hse06_gap_eV": 1.39, "r2scan_rvv10_gap_without_spin_orbit_coupling_eV": 1.01, "spin_orbit_coupling_included": true, "bare_ionisation_energy_eV": 6.14, "bare_electron_affinity_eV": 4.75}, "fit": "2 cells of CdSe(110) on 1 of CuGaTe₂(110), with [1-1-2] along [1-11], in 50.8 Å² and 88 atoms; the film is strained by −1.8% and −2.1% in the plane and +2.1% along its normal", "values": {"valence_offset_eV": -1.06, "conduction_offset_eV": -0.87, "work_of_separation_J_per_m2": 0.94, "shortest_distance_across_A": 2.39, "interface_dipole_eV": 0.09, "alignment": "staggered (type II), with the lower conduction edge in CdSe and the higher valence edge in CuGaTe₂"}, "standard_errors": {"valence_offset_eV": 0.2, "conduction_offset_eV": 0.2, "interface_dipole_eV": 0.2}, "definitions": {"valence_offset_eV": "The film's valence edge less the substrate's.", "conduction_offset_eV": "The film's conduction edge less the substrate's.", "work_of_separation_J_per_m2": "The energy to part the interface into two relaxed slabs, with the film still strained.", "shortest_distance_across_A": "The shortest distance between an atom of the substrate and one of the film.", "interface_dipole_eV": "How far joining raises the film's levels against the substrate's, from where a common vacuum level puts them.", "standard_errors": "Rough allowances for tied endings, a field in a slab, charge in r²SCAN's bands or a semimetal's gap on the k-mesh. They aren't statistical, and leave out the method's own error."}, "search": ["the learned potential PET-MAD, with D3's dispersion, relaxed 32 placings, and has a work of separation of 0.97 J/m² for this one", "CuGaTe₂ ends, before relaxing and in one cell of its face, in CuGaTe₂, CuGaTe₂ at 2.2 Å", "CdSe ends, before relaxing and in one cell of its face, in CdSe, CdSe at 2.2 Å"], "other_endings": [], "bonding": "shortest distance across 2.39 Å (Se–Cu, the film's atom first); contacts within 1.17 times their covalent radii and 0.7 Å of both atoms' shortest: Se–Cu 2.0 per nm² at 2.39 Å, Se–Ga 2.0 per nm² at 2.45 Å, Cd–Te 3.9 per nm² at 2.77–2.83 Å", "structure": {"cell_A": [[7.338, 0.0, 0.0], [-2.427, 6.925, 0.0], [0.0, 0.0, 60.48]], "symbols": "Te Cu Ga Te Te Cu Ga Te Te Cu Ga Te Te Cu Ga Te Te Cu Ga Te Te Cu Ga Te Te Cu Ga Te Te Cu Ga Te Te Cu Ga Te Te Cu Ga Te Te Cu Ga Te Cd Se Cd Se Cd Se Cd Se Cd Se Cd Se Cd Se Cd Se Cd Se Cd Se Cd Se Cd Se Cd Se Cd Se Cd Se Cd Se Cd Se Cd Se Cd Se Cd Se Cd Se Cd Se", "substrate_atoms": 44, "positions_from_the_learned_potential_A": [[-0.09, 2.7, 7.55], [2.1, 3.82, 8.24], [6.86, 0.21, 8.21], [2.34, 6.11, 7.27], [3.66, 2.52, 9.71], [1.43, 6.84, 9.56], [6.1, 3.53, 9.75], [-1.1, 6.15, 9.81], [2.49, 6.08, 11.8], [-0.0, 0.01, 11.86], [2.46, 3.44, 11.86], [-0.03, 2.58, 11.91], [-1.23, 6.02, 13.94], [-1.21, 3.46, 13.98], [3.67, -0.0, 13.98], [3.7, 2.64, 14.03], [0.04, 2.64, 16.06], [2.46, 3.46, 16.11], [0.0, 0.0, 16.11], [2.43, 6.02, 16.16], [3.65, 2.56, 18.18], [3.67, -0.0, 18.23], [-1.21, 3.46, 18.23], [-1.18, 6.1, 18.28], [2.49, 6.1, 20.3], [0.0, 0.0, 20.35], [2.46, 3.46, 20.35], [-0.02, 2.56, 20.4], [-1.23, 6.02, 22.42], [-1.21, 3.46, 22.47], [3.67, -0.0, 22.47], [3.7, 2.64, 22.52], [0.05, 2.63, 24.54], [2.47, 3.45, 24.62], [4.91, 6.92, 24.6], [2.44, 6.01, 24.63], [3.65, 2.55, 26.71], [1.25, 6.92, 26.69], [-1.22, 3.47, 26.69], [-1.17, 6.1, 26.77], [2.49, 6.13, 28.75], [4.92, 6.86, 28.87], [2.48, 3.55, 28.87], [0.02, 2.52, 28.82], [3.15, 0.38, 52.46], [-1.52, 6.29, 53.21], [7.2, 0.1, 50.93], [-0.17, 2.73, 50.73], [3.5, 0.13, 48.55], [-1.42, 6.22, 48.64], [7.21, 0.1, 46.4], [-0.16, 2.73, 46.4], [3.54, 0.1, 44.2], [-1.38, 6.19, 44.2], [7.21, 0.1, 41.99], [-0.16, 2.73, 41.99], [3.54, 0.1, 39.79], [-1.38, 6.19, 39.79], [7.21, 0.1, 37.58], [-0.16, 2.73, 37.58], [3.52, 0.12, 35.42], [-1.39, 6.19, 35.38], [7.23, 0.09, 33.16], [-0.19, 2.72, 33.19], [3.52, 0.02, 31.01], [-1.41, 6.24, 30.93], [5.6, 3.84, 52.46], [3.36, 2.83, 53.21], [2.32, 3.57, 50.93], [2.28, 6.19, 50.73], [5.96, 3.6, 48.55], [3.46, 2.76, 48.64], [2.33, 3.57, 46.4], [2.29, 6.19, 46.4], [5.99, 3.57, 44.2], [3.5, 2.73, 44.2], [2.33, 3.57, 41.99], [2.29, 6.19, 41.99], [5.99, 3.57, 39.79], [3.5, 2.73, 39.79], [2.33, 3.57, 37.58], [2.29, 6.19, 37.58], [5.98, 3.57, 35.41], [3.48, 2.74, 35.35], [2.28, 3.61, 33.18], [2.29, 6.22, 33.21], [5.98, 3.65, 31.04], [3.48, 2.71, 30.93]], "relaxed_positions_A": [[-0.09, 2.7, 7.55], [2.1, 3.82, 8.24], [6.86, 0.21, 8.21], [2.34, 6.11, 7.27], [3.66, 2.52, 9.71], [1.43, 6.84, 9.56], [6.1, 3.53, 9.75], [-1.1, 6.15, 9.81], [2.49, 6.08, 11.8], [0.0, 0.01, 11.86], [2.46, 3.44, 11.86], [-0.03, 2.58, 11.91], [-1.23, 6.02, 13.94], [-1.21, 3.46, 13.98], [3.67, 0.0, 13.98], [3.7, 2.64, 14.03], [0.04, 2.64, 16.06], [2.46, 3.46, 16.11], [0.0, 0.0, 16.11], [2.43, 6.02, 16.16], [3.65, 2.56, 18.18], [3.67, 0.0, 18.23], [-1.21, 3.46, 18.23], [-1.18, 6.1, 18.28], [2.49, 6.1, 20.3], [0.0, 0.0, 20.35], [2.46, 3.46, 20.35], [-0.02, 2.56, 20.4], [-1.23, 6.02, 22.42], [-1.21, 3.46, 22.47], [3.67, 0.0, 22.47], [3.7, 2.64, 22.52], [0.04, 2.63, 24.54], [2.47, 3.45, 24.62], [4.92, 6.91, 24.6], [2.44, 6.02, 24.63], [3.65, 2.55, 26.71], [1.25, 6.91, 26.68], [-1.22, 3.48, 26.68], [-1.17, 6.1, 26.77], [2.49, 6.13, 28.75], [4.92, 6.87, 28.84], [2.49, 3.56, 28.86], [0.03, 2.52, 28.81], [3.13, 0.39, 52.46], [-1.53, 6.3, 53.22], [7.19, 0.11, 50.94], [-0.18, 2.74, 50.74], [3.49, 0.14, 48.55], [-1.43, 6.23, 48.65], [7.2, 0.11, 46.41], [-0.18, 2.74, 46.41], [3.53, 0.11, 44.2], [-1.39, 6.2, 44.2], [7.2, 0.11, 42.0], [-0.18, 2.74, 41.99], [3.53, 0.11, 39.79], [-1.39, 6.2, 39.79], [7.2, 0.11, 37.59], [-0.18, 2.74, 37.58], [3.51, 0.12, 35.4], [-1.4, 6.2, 35.39], [7.22, 0.09, 33.16], [-0.2, 2.73, 33.2], [3.51, 0.01, 31.0], [-1.43, 6.24, 30.93], [5.59, 3.85, 52.46], [3.35, 2.84, 53.22], [2.31, 3.58, 50.94], [2.27, 6.2, 50.74], [5.94, 3.6, 48.55], [3.45, 2.77, 48.65], [2.31, 3.57, 46.41], [2.28, 6.2, 46.41], [5.98, 3.57, 44.2], [3.49, 2.74, 44.2], [2.31, 3.57, 42.0], [2.28, 6.2, 41.99], [5.98, 3.57, 39.79], [3.49, 2.74, 39.79], [2.31, 3.57, 37.59], [2.28, 6.2, 37.58], [5.97, 3.58, 35.39], [3.47, 2.75, 35.36], [2.28, 3.6, 33.16], [2.29, 6.22, 33.22], [5.99, 3.65, 31.02], [3.49, 2.71, 30.93]], "largest_force_eV_per_A": 0.027}, "notes_on_the_results": {"warnings": ["In r²SCAN's narrower gaps the two crystals' bands overlap, so charge that passes between them may make the offsets too small."]}, "run_times": ["structure search with the learned potential PET-MAD and D3 (88 atoms): 176 s on 16 vCPUs (AMD EPYC).", "r²SCAN+rVV10 potentials and edges of a bulk crystal in our DFT code, 2 runs (2 to 8 atoms): 6 to 8 s each on 16 vCPUs (AMD EPYC, Intel Xeon).", "HSE06 band edges of a bulk crystal in our DFT code, 2 runs (2 to 8 atoms): 11 to 24 s each on 16 vCPUs (Intel Xeon).", "r²SCAN+rVV10 relaxation of a slab in our DFT code, 3 runs (44 to 88 atoms): 23 to 109 s each on 16 vCPUs (AMD EPYC, Intel Xeon).", "r²SCAN+rVV10 single point of a slab in our DFT code, 3 runs (44 to 88 atoms): 39 to 167 s each on 16 vCPUs (AMD EPYC)."]}